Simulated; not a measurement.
{"series": "Covers on the 1.13 nm (112) film of NbAs (TaAs type) whose faces are the two unlike sides of one cut, with the upper ending in Nb", "what_changes": "the element on its upper face, at 3.2 atoms per nm²", "about": "These values are gathered from the members' own records, and the series may have further members that aren't given here. A pair of members is compared in the methods that have both. The methods disagree on it if two put it in opposite orders, each by more than any stated margin, and it's otherwise too close to tell if one is within that margin. Signs are counted likewise. A percentage is null where the mean size is within the margin. Agreement between methods doesn't show that they're right.", "quantities": [{"quantity": "the change in the ballistic conductance along [1-10], in % of the bare film's", "methods_and_checks": [{"for": ["Cl"], "about": "Plane-wave DFT in VASP, for perfect, free-standing cuts through the crystal, relaxed in r²SCAN, and scaled to each other method's lattice. The cover has one atom in each repeat of the bare film, or 3.2 per nm². It's perfectly ordered, so it changes the bands but scatters nothing. Its atoms lie 4.9 Å apart, in rows that are 6.4 Å apart and run at 0° to [1-10] and 90° to [11-1]. Sizes are nominal. The ballistic conductance counts the open channels at 300 K, and isn't a resistivity. It hasn't been checked against measurements."}, {"for": ["F", "H", "N", "O"], "about": "Plane-wave DFT in VASP, for perfect, free-standing cuts through the crystal, relaxed in r²SCAN, and scaled to each other method's lattice. The cover has one atom in each repeat of the bare film, or 3.2 per nm². It's perfectly ordered, so it changes the bands but scatters nothing. Its atoms lie 4.9 Å apart, in rows that are 6.4 Å apart and run at 0° to [1-10] and 90° to [11-1]. PBEsol+SOC has spin–orbit coupling. Sizes are nominal. The ballistic conductance counts the open channels at 300 K, and isn't a resistivity. It hasn't been checked against measurements."}], "members": [{"member": "Cl", "note": "It has moments in r²SCAN, unlike the bulk in these runs. r²SCAN tends to overestimate a metal's moments, so they may be too large or spurious. The methods differ by over half on the largest moment, which is part of their spread. In r²SCAN the conductance changes by over half within 0.1 eV of the chemical potential, so a small error in the levels would move it much. In RPBE two starts ended in different states of the spins. ", "r²SCAN": 11.0, "PBEsol": -23.0, "RPBE": 6.0}, {"member": "F", "note": "It has moments in r²SCAN, unlike the bulk in these runs. r²SCAN tends to overestimate a metal's moments, so they may be too large or spurious. The methods differ by over half on the largest moment, which is part of their spread. In r²SCAN the conductance changes by over half within 0.1 eV of the chemical potential, so a small error in the levels would move it much.", "r²SCAN": 33.0, "PBEsol": -13.0, "RPBE": 22.0}, {"member": "H", "note": "It has moments in r²SCAN, unlike the bulk in these runs. r²SCAN tends to overestimate a metal's moments, so they may be too large or spurious. The methods differ by over half on the largest moment, which is part of their spread. In r²SCAN the conductance changes by over half within 0.1 eV of the chemical potential, so a small error in the levels would move it much. In RPBE a start from larger moments didn't settle or gave no result.", "r²SCAN": 1.0, "PBEsol": -19.0, "RPBE": 10.0}, {"member": "N", "note": "It has moments in r²SCAN, unlike the bulk in these runs. r²SCAN tends to overestimate a metal's moments, so they may be too large or spurious. The methods differ by over half on the largest moment, which is part of their spread. In r²SCAN the conductance changes by over half within 0.1 eV of the chemical potential, so a small error in the levels would move it much.", "r²SCAN": 87.0, "PBEsol": -49.0, "RPBE": -9.0}, {"member": "O", "note": "It has moments in r²SCAN, unlike the bulk in these runs. r²SCAN tends to overestimate a metal's moments, so they may be too large or spurious. The methods differ by over half on the largest moment, which is part of their spread. In r²SCAN the conductance changes by over half within 0.1 eV of the chemical potential, so a small error in the levels would move it much.", "r²SCAN": -46.0, "PBEsol": -51.0, "RPBE": -13.0}], "agreement": {"margin": 3.0, "all methods": {"on_each_member's_sign": {"agree": 1, "disagree": 4}, "on_each_pair's_order": {"agree": 5, "disagree": 4, "too_close_to_tell": 1}}, "PBEsol against r²SCAN": {"on_each_member's_sign": {"agree": 1, "disagree": 3, "too_close_to_tell": 1}, "on_each_pair's_order": {"agree": 5, "disagree": 4, "too_close_to_tell": 1}, "mean_difference": -48.2, "mean_absolute_difference_as_percent_of_the_mean_size": 135.4, "mean_absolute_difference_in_changes_between_members_as_percent_of_their_mean_size": 96.6}, "RPBE against r²SCAN": {"on_each_member's_sign": {"agree": 3, "disagree": 1, "too_close_to_tell": 1}, "on_each_pair's_order": {"agree": 6, "disagree": 4}, "mean_difference": -14.0, "mean_absolute_difference_as_percent_of_the_mean_size": 86.5, "mean_absolute_difference_in_changes_between_members_as_percent_of_their_mean_size": 93.3}}}, {"quantity": "the change in the ballistic conductance along [11-1], in % of the bare film's", "methods_and_checks": [{"for": ["Cl"], "about": "Plane-wave DFT in VASP, for perfect, free-standing cuts through the crystal, relaxed in r²SCAN, and scaled to each other method's lattice. The cover has one atom in each repeat of the bare film, or 3.2 per nm². It's perfectly ordered, so it changes the bands but scatters nothing. Its atoms lie 4.9 Å apart, in rows that are 6.4 Å apart and run at 0° to [1-10] and 90° to [11-1]. Sizes are nominal. The ballistic conductance counts the open channels at 300 K, and isn't a resistivity. It hasn't been checked against measurements."}, {"for": ["F", "H", "N", "O"], "about": "Plane-wave DFT in VASP, for perfect, free-standing cuts through the crystal, relaxed in r²SCAN, and scaled to each other method's lattice. The cover has one atom in each repeat of the bare film, or 3.2 per nm². It's perfectly ordered, so it changes the bands but scatters nothing. Its atoms lie 4.9 Å apart, in rows that are 6.4 Å apart and run at 0° to [1-10] and 90° to [11-1]. PBEsol+SOC has spin–orbit coupling. Sizes are nominal. The ballistic conductance counts the open channels at 300 K, and isn't a resistivity. It hasn't been checked against measurements."}], "members": [{"member": "Cl", "note": "It has moments in r²SCAN, unlike the bulk in these runs. r²SCAN tends to overestimate a metal's moments, so they may be too large or spurious. The methods differ by over half on the largest moment, which is part of their spread. In r²SCAN the conductance changes by over half within 0.1 eV of the chemical potential, so a small error in the levels would move it much. In RPBE two starts ended in different states of the spins. ", "r²SCAN": -42.0, "PBEsol": 11.0, "RPBE": -14.0}, {"member": "F", "note": "It has moments in r²SCAN, unlike the bulk in these runs. r²SCAN tends to overestimate a metal's moments, so they may be too large or spurious. The methods differ by over half on the largest moment, which is part of their spread. In r²SCAN the conductance changes by over half within 0.1 eV of the chemical potential, so a small error in the levels would move it much.", "r²SCAN": -38.0, "PBEsol": 7.0, "RPBE": -22.0}, {"member": "H", "note": "It has moments in r²SCAN, unlike the bulk in these runs. r²SCAN tends to overestimate a metal's moments, so they may be too large or spurious. The methods differ by over half on the largest moment, which is part of their spread. In r²SCAN the conductance changes by over half within 0.1 eV of the chemical potential, so a small error in the levels would move it much. In RPBE a start from larger moments didn't settle or gave no result.", "r²SCAN": -12.0, "PBEsol": 0.0, "RPBE": -14.0}, {"member": "N", "note": "It has moments in r²SCAN, unlike the bulk in these runs. r²SCAN tends to overestimate a metal's moments, so they may be too large or spurious. The methods differ by over half on the largest moment, which is part of their spread. In r²SCAN the conductance changes by over half within 0.1 eV of the chemical potential, so a small error in the levels would move it much.", "r²SCAN": 17.0, "PBEsol": -1.0, "RPBE": -17.0}, {"member": "O", "note": "It has moments in r²SCAN, unlike the bulk in these runs. r²SCAN tends to overestimate a metal's moments, so they may be too large or spurious. The methods differ by over half on the largest moment, which is part of their spread. In r²SCAN the conductance changes by over half within 0.1 eV of the chemical potential, so a small error in the levels would move it much.", "r²SCAN": -70.0, "PBEsol": -7.0, "RPBE": -23.0}], "agreement": {"margin": 3.0, "all methods": {"on_each_member's_sign": {"agree": 1, "disagree": 3, "too_close_to_tell": 1}, "on_each_pair's_order": {"agree": 3, "disagree": 5, "too_close_to_tell": 2}}, "PBEsol against r²SCAN": {"on_each_member's_sign": {"agree": 1, "disagree": 2, "too_close_to_tell": 2}, "on_each_pair's_order": {"agree": 4, "disagree": 5, "too_close_to_tell": 1}, "mean_difference": 31.0, "mean_absolute_difference_as_percent_of_the_mean_size": 106.7, "mean_absolute_difference_in_changes_between_members_as_percent_of_their_mean_size": 99.5}, "RPBE against r²SCAN": {"on_each_member's_sign": {"agree": 4, "disagree": 1}, "on_each_pair's_order": {"agree": 5, "disagree": 1, "too_close_to_tell": 4}, "mean_difference": 11.0, "mean_absolute_difference_as_percent_of_the_mean_size": 70.9, "mean_absolute_difference_in_changes_between_members_as_percent_of_their_mean_size": 94.1}}}]}